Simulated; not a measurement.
{"material": "R-3m Bi₃Se₄(0001) on Ibam SiSe₂(100)", "family": "metals on semiconductors and insulators", "design": {"substrate": "SiSe2", "film": "Bi3Se4", "fit": 1}, "method": "One abrupt interface between two stoichiometric slabs in vacuum, at 0 K, with the film strained to the substrate. Each crystal was relaxed beforehand in r²SCAN+rVV10 in VASP. The learned potential PET-MAD ranked its faces and endings, and with D3 chose the arrangement, and but for a ferromagnet set the film's thinning and inner displacements and each slab's far face, which DFT holds as they are. r²SCAN+rVV10 in our DFT code (PAW, 480 eV, dipole correction) relaxed up to 6 Å on each side of the interface, and the same atoms of each slab alone, for up to three pairs of endings. The values are those of the pair with the highest work of separation less what its two cuts cost in the potential. Band edges are those of the unstrained bulk crystals in HSE06, plus any spin–orbit shift from r²SCAN in VASP, lined up by the atoms' potentials in each slab's middle, and followed to the interface along any field there.", "check_against_measurements": {"summary": "The barriers were compared with published measurements on 249 pairs, whatever face was measured and with a pair's two barriers related by its measured gap, and were 0.45 eV off for electrons and 0.53 for holes (root mean square), with the largest misses on wide gaps. Their differences between two substrates under one metal beat predicting none, though for electrons only narrowly without the gaps of over 5 eV, but those between two metals on one substrate didn't: they were 0.44 eV off against 0.38, though 70% of those measured at 0.2 eV or more had the right sign. The works were compared with those of 62 pairs, mostly from liquid drops on ceramics or glass and then raised by 28% (the median by which the solid metals' calculated surface energies exceed their liquids' measured surface tensions), and were 0.76 J/m² too high on average, most of all on nitrides, SiC and diamond, and their differences were worse than predicting none (1.04 against 0.54 J/m²). The dipole is unchecked. Where two metals' barriers were calculated to differ by 0.65 eV or more, the measured difference was typically a third of that, so a ranking of metals is the calculation's, and may not hold in real contacts. The 25 electron barriers that were calculated at 0.6 eV or less, with 1.5 eV or more for holes, were 0.5 eV too low on average. About a fifth of the library was added after this comparison: most of its magnets, ordered alloys and semimetals, every crystal of over 24 atoms, and those with Pr, Nd or a noble gas. Eleven electron barriers with those metals, seven of them Cr's, were then 0.77 eV off, or 0.43 without Cr on BN, which was 2.2 eV too low. Three more were stopped unfinished.", "properties": {"electron barrier": {"bar": "missed, with an error in a change of substrate of 0.63 eV, against a bar of 0.40 and 1.31 for predicting no change", "least_change_taken_as_resolved": "0.65 eV"}, "hole barrier": {"bar": "missed, with an error in a change of substrate of 0.80 eV, against a bar of 0.40 and 1.71 for predicting no change", "least_change_taken_as_resolved": "0.8 eV"}}, "failed": {"a barrier's change between two metals on one substrate": "an error of 0.44 eV, against a bar of 0.40 and 0.38 for predicting no change", "work of separation": "an error in a change of 1.04 J/m², against a bar of 0.45 and 0.54 for predicting no change"}}, "known_limit": "Against measurements of liquid metals on crystals with a gap, this method's works of separation did worse than predicting no change. They are those of ideal, clean faces, and can be many times the measured ones, above all on diamond, SiC and nitrides. Our DFT code often warns that a k-mesh, which is shifted off Γ, lacks the crystal's symmetry. For 107 bulk crystals with that warning, the HSE06 gaps were within 0.1 eV of VASP's. Its effect on the slabs is untested.", "warnings": ["Nothing tests whether the two crystals would react, or whether this interface could be grown. Other faces, endings or oxygen contents can give very different values."], "substrate": {"formula": "SiSe2", "space_group": "Ibam", "lattice_lengths_A": [6.008, 9.642, 5.851], "face": "(100)", "cells_in_the_ending": 1, "outer_planes_before_relaxing": "Se₂, Si₂ at 1.3 Å, Se₂ at 2.6 Å", "hse06_gap_eV": 2.66, "spin_orbit_coupling_included": true, "bare_ionisation_energy_eV": 6.21, "bare_electron_affinity_eV": 3.55}, "film": {"formula": "Bi3Se4", "space_group": "R-3m", "lattice_lengths_A": [4.327, 4.327, 37.874], "face": "(0001)", "cells_in_the_ending": 1, "outer_planes_before_relaxing": "Se, Bi at 1.4 Å", "bare_work_function_eV": 4.66}, "fit": "7 cells of Bi₃Se₄(0001) on 2 of SiSe₂(100), with [5-4-10] along [01-1], in 112.8 Å² and 121 atoms; the film is strained by +2.2% and −2.8% in the plane and +0.7% along its normal", "values": {"electron_barrier_eV": 1.01, "hole_barrier_eV": 1.65, "work_of_separation_J_per_m2": 0.14, "shortest_distance_across_A": 3.6, "interface_dipole_eV": 0.1}, "standard_errors": {}, "definitions": {"electron_barrier_eV": "The substrate's conduction edge less the Fermi level.", "hole_barrier_eV": "The Fermi level less the substrate's valence edge.", "work_of_separation_J_per_m2": "The energy to part the interface into two relaxed slabs, with the film still strained.", "shortest_distance_across_A": "The shortest distance between an atom of the substrate and one of the film.", "interface_dipole_eV": "How far joining raises the film's levels against the substrate's, from where a common vacuum level puts them."}, "search": ["the learned potential PET-MAD, with D3's dispersion, relaxed 32 placings, and has a work of separation of 0.16 J/m² for this one", "SiSe₂ ends, before relaxing and in one cell of its face, in Se₂, Si₂ at 1.3 Å, Se₂ at 2.6 Å", "Bi₃Se₄ ends, before relaxing and in one cell of its face, in Se, Bi at 1.4 Å"], "other_endings": [], "bonding": "shortest distance across 3.60 Å (Se–Se, the film's atom first); contacts within 1.17 times their covalent radii and 0.7 Å of both atoms' shortest: none", "structure": {"cell_A": [[5.851, 9.642, 0.0], [-5.851, 9.642, 0.0], [0.0, 0.0, 44.8]], "symbols": "Se Se Si Si Se Se Se Se Si Si Se Se Se Se Si Si Se Se Se Se Si Si Se Se Se Se Si Si Se Se Se Se Si Si Se Se Se Se Si Si Se Se Se Se Si Si Se Se Se Se Si Si Se Se Se Se Si Si Se Se Se Se Si Si Se Se Se Se Si Si Se Se Se Bi Se Bi Se Bi Se Se Bi Se Bi Se Bi Se Se Bi Se Bi Se Bi Se Se Bi Se Bi Se Bi Se Se Bi Se Bi Se Bi Se Se Bi Se Bi Se Bi Se Se Bi Se Bi Se Bi Se", "substrate_atoms": 72, "positions_from_the_learned_potential_A": [[0.01, 13.26, 7.09], [2.93, 6.03, 7.11], [-1.45, 14.46, 8.36], [1.47, 4.81, 8.37], [0.01, 15.67, 9.62], [-2.91, 13.22, 9.61], [2.92, 8.45, 10.16], [-0.0, 10.83, 10.16], [-4.39, 9.64, 11.45], [-1.46, 9.64, 11.45], [-2.93, 10.84, 12.72], [0.0, 8.45, 12.72], [-0.0, 3.62, 13.16], [2.93, 6.02, 13.16], [-1.46, 14.46, 14.44], [1.46, 4.82, 14.44], [0.0, 6.02, 15.73], [-2.93, 13.27, 15.73], [2.93, 8.45, 16.17], [-0.0, 1.2, 16.17], [-4.39, 9.64, 17.45], [-1.46, 9.64, 17.45], [-2.93, 10.84, 18.73], [0.0, 8.45, 18.73], [-0.0, 3.62, 19.17], [2.93, 6.02, 19.17], [-1.46, 14.46, 20.44], [1.46, 4.82, 20.45], [-0.0, 6.01, 21.73], [-2.93, 13.28, 21.74], [2.83, 8.47, 22.23], [0.01, 1.18, 22.19], [-4.42, 9.58, 23.48], [-1.49, 9.68, 23.59], [-3.04, 10.82, 24.82], [0.02, 8.52, 24.85], [0.01, 3.61, 7.09], [-2.92, 6.03, 7.11], [-1.45, 4.81, 8.36], [1.47, 14.45, 8.37], [0.01, 6.03, 9.62], [2.94, 13.22, 9.61], [-2.93, 8.45, 10.16], [-0.0, 1.19, 10.16], [1.46, 9.64, 11.45], [4.39, 9.64, 11.45], [2.93, 10.84, 12.72], [0.0, 18.09, 12.72], [0.0, 13.27, 13.16], [-2.93, 6.02, 13.16], [-1.46, 4.82, 14.44], [1.46, 14.46, 14.44], [-0.0, 15.66, 15.73], [2.93, 13.27, 15.73], [-2.93, 8.45, 16.17], [-0.0, 10.84, 16.17], [1.46, 9.64, 17.45], [4.39, 9.64, 17.45], [2.93, 10.84, 18.73], [0.0, 18.09, 18.73], [-0.0, 13.27, 19.17], [-2.93, 6.02, 19.17], [-1.46, 4.82, 20.44], [1.46, 14.46, 20.44], [-0.0, 15.65, 21.73], [2.92, 13.27, 21.73], [-2.87, 8.39, 22.31], [-0.06, 10.98, 22.37], [1.45, 9.73, 23.54], [4.37, 9.63, 23.44], [2.99, 10.94, 24.71], [-0.06, 17.96, 24.65], [0.33, 0.84, 37.71], [-3.84, 12.3, 36.3], [-0.44, 3.08, 34.32], [1.27, 4.89, 32.67], [-3.72, 12.2, 31.04], [-0.3, 3.02, 29.07], [1.38, 4.81, 27.62], [-2.18, 7.73, 37.71], [-0.49, 9.55, 36.3], [-2.95, 9.97, 34.32], [-1.24, 11.78, 32.67], [-0.39, 9.45, 31.02], [-2.83, 9.89, 29.01], [-1.05, 11.7, 27.64], [-0.51, 15.99, 37.71], [-4.67, 8.17, 36.3], [4.57, 8.59, 34.32], [0.43, 0.76, 32.67], [-4.52, 8.1, 31.05], [4.69, 8.5, 29.07], [-5.38, 10.37, 27.66], [2.83, 13.24, 37.71], [-1.33, 5.42, 36.3], [2.07, 15.48, 34.32], [-2.08, 7.64, 32.67], [-1.22, 5.34, 31.06], [2.19, 15.41, 29.09], [-2.04, 7.55, 27.65], [-1.34, 11.86, 37.71], [0.34, 13.68, 36.3], [-2.11, 14.1, 34.32], [-0.4, 15.91, 32.67], [0.45, 13.57, 31.05], [-1.97, 14.0, 29.04], [-0.31, 15.81, 27.67], [2.0, 9.11, 37.71], [3.68, 10.93, 36.3], [1.23, 11.35, 34.32], [2.94, 13.15, 32.67], [3.82, 10.83, 31.05], [1.38, 11.25, 29.06], [3.04, 13.13, 27.68], [1.16, 4.97, 37.71], [2.85, 6.8, 36.3], [0.39, 7.22, 34.32], [2.1, 9.02, 32.67], [2.95, 6.69, 31.04], [0.53, 7.11, 29.04], [2.25, 8.9, 27.67]], "relaxed_positions_A": [[0.01, 13.26, 7.09], [2.93, 6.03, 7.11], [-1.45, 14.46, 8.36], [1.47, 4.81, 8.37], [0.01, 15.67, 9.62], [-2.91, 13.22, 9.61], [2.92, 8.45, 10.16], [-0.0, 10.83, 10.16], [-4.39, 9.64, 11.45], [-1.46, 9.64, 11.45], [-2.93, 10.84, 12.72], [0.0, 8.45, 12.72], [0.0, 3.62, 13.16], [2.93, 6.02, 13.16], [-1.46, 14.46, 14.44], [1.46, 4.82, 14.44], [0.0, 6.02, 15.73], [-2.93, 13.27, 15.73], [2.93, 8.45, 16.17], [0.0, 1.2, 16.17], [-4.39, 9.64, 17.45], [-1.46, 9.64, 17.45], [-2.93, 10.84, 18.73], [0.0, 8.45, 18.73], [0.0, 3.62, 19.17], [2.93, 6.02, 19.17], [-1.46, 14.46, 20.45], [1.46, 4.82, 20.45], [-0.0, 6.01, 21.74], [-2.93, 13.28, 21.74], [2.84, 8.46, 22.21], [0.01, 1.18, 22.18], [-4.42, 9.59, 23.47], [-1.49, 9.68, 23.56], [-3.03, 10.82, 24.79], [0.02, 8.52, 24.83], [0.01, 3.61, 7.09], [-2.92, 6.03, 7.11], [-1.45, 4.81, 8.36], [1.47, 14.45, 8.37], [0.01, 6.03, 9.62], [2.94, 13.22, 9.61], [-2.93, 8.45, 10.16], [-0.0, 1.19, 10.16], [1.46, 9.64, 11.45], [4.39, 9.64, 11.45], [2.93, 10.84, 12.72], [0.0, 18.09, 12.72], [0.0, 13.27, 13.16], [-2.93, 6.02, 13.16], [-1.46, 4.82, 14.44], [1.46, 14.46, 14.44], [0.0, 15.66, 15.73], [2.93, 13.27, 15.73], [-2.93, 8.45, 16.17], [0.0, 10.84, 16.17], [1.46, 9.64, 17.45], [4.39, 9.64, 17.45], [2.93, 10.84, 18.73], [0.0, 18.09, 18.73], [0.0, 13.27, 19.17], [-2.93, 6.02, 19.17], [-1.46, 4.82, 20.45], [1.46, 14.46, 20.45], [-0.0, 15.65, 21.73], [2.92, 13.28, 21.74], [-2.88, 8.39, 22.28], [-0.05, 10.96, 22.33], [1.45, 9.72, 23.52], [4.37, 9.63, 23.42], [2.99, 10.93, 24.69], [-0.06, 17.97, 24.64], [0.33, 0.84, 37.68], [-3.83, 12.3, 36.28], [-0.43, 3.08, 34.29], [1.27, 4.89, 32.65], [-3.71, 12.21, 31.03], [-0.31, 3.02, 29.07], [1.38, 4.81, 27.66], [-2.17, 7.73, 37.68], [-0.49, 9.55, 36.28], [-2.94, 9.97, 34.29], [-1.23, 11.77, 32.65], [-0.37, 9.46, 31.02], [-2.83, 9.9, 29.02], [-1.07, 11.71, 27.68], [-0.5, 15.99, 37.68], [-4.67, 8.17, 36.28], [4.58, 8.59, 34.29], [0.44, 0.75, 32.65], [-4.54, 8.09, 31.04], [4.7, 8.49, 29.08], [-5.34, 10.37, 27.7], [2.84, 13.24, 37.68], [-1.32, 5.42, 36.28], [2.07, 15.48, 34.29], [-2.07, 7.64, 32.65], [-1.22, 5.33, 31.04], [2.18, 15.39, 29.08], [-2.02, 7.56, 27.67], [-1.34, 11.86, 37.68], [0.35, 13.68, 36.28], [-2.11, 14.1, 34.29], [-0.4, 15.91, 32.65], [0.47, 13.57, 31.03], [-1.98, 14.01, 29.05], [-0.3, 15.82, 27.69], [2.01, 9.1, 37.68], [3.69, 10.93, 36.28], [1.24, 11.35, 34.29], [2.95, 13.15, 32.65], [3.82, 10.83, 31.04], [1.38, 11.26, 29.06], [3.05, 13.11, 27.69], [1.17, 4.97, 37.68], [2.86, 6.79, 36.28], [0.4, 7.21, 34.29], [2.11, 9.02, 32.65], [2.97, 6.7, 31.02], [0.52, 7.11, 29.04], [2.24, 8.9, 27.71]], "largest_force_eV_per_A": 0.022}, "run_times": ["structure search with the learned potential PET-MAD and D3 (121 atoms): 152 s on 16 vCPUs (AMD EPYC).", "r²SCAN+rVV10 potentials and edges of a bulk crystal in our DFT code (6 atoms): 6 s on 16 vCPUs (AMD EPYC).", "HSE06 band edges of a bulk crystal in our DFT code (6 atoms): 11 s on 16 vCPUs (AMD EPYC).", "r²SCAN+rVV10 relaxation of a slab in our DFT code, 3 runs (49 to 121 atoms): 33 to 183 s each on 16 vCPUs (AMD EPYC).", "r²SCAN+rVV10 single point of a slab in our DFT code, 3 runs (49 to 121 atoms): 59 to 285 s each on 16 vCPUs (AMD EPYC)."]}